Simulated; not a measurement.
{"material": "amorphous La₅₄Si₄₆ oxynitride with 8% N", "family": "silicate, aluminate and oxynitride glasses", "design": {"Al": 0, "Mg": 0, "Sr": 0, "La": 54, "Y": 0, "Sc": 0, "Ta": 0, "Ti": 0, "nitrogen": 8}, "nominal_atomic_percent": {"La": 20.27, "Si": 17.27, "O": 57.46, "N": 5.0}, "method": "One small cell of this glass, which a learned potential quenched from the melt. r²SCAN in the DFT code relaxed the atoms without spin, in a cell whose volume the potential had set, and HSE06 was run on the result. A gap lies between a cell's highest filled and lowest empty levels at Γ, so tail and defect states count. The formation energy is from the elements' crystals and O₂ and N₂ molecules, with no correction. The quench is many orders of magnitude faster than any real melt's, and the glass has no hydrogen or pores, so a deposited film may be denser or lighter. This composition may crystallise, unmix or lose nitrogen when it is really melted.", "check_against_measurements": "None of these values has been checked against measurements.", "atoms_in_the_cell": {"La": 16, "N": 4, "O": 46, "Si": 14}, "shows_crystalline_order": false, "formation_energy_ev_per_atom": -3.206, "r2scan_gap_ev": 3.578, "hse06_gap_ev": 4.491, "relaxation": {"converged": true, "steps": 7, "energy_change_ev": -0.124, "largest_force_left_ev_per_angstrom": 0.053}, "structure_from_the_learned_potential": {"cubic_cell_side_angstrom": 10.575, "positions_angstrom": {"La": [[7.104, 1.462, 8.184], [4.095, 6.547, 4.984], [3.135, 7.62, 9.344], [6.118, 3.13, 1.496], [6.363, 5.204, 8.905], [9.796, 0.285, 2.838], [6.413, 9.538, 0.448], [0.528, 7.578, 1.441], [2.016, 4.087, 2.365], [7.578, 7.062, 3.77], [5.324, 10.364, 4.836], [9.573, 7.396, 7.867], [10.16, 3.435, 6.46], [0.737, 0.224, 7.583], [2.943, 10.572, 1.61], [9.618, 2.827, 10.346]], "N": [[1.635, 0.172, 5.308], [9.092, 9.028, 1.218], [7.32, 7.234, 8.243], [5.34, 9.279, 8.59]], "O": [[8.436, 3.782, 4.603], [2.74, 9.393, 7.787], [7.199, 0.289, 6.224], [5.858, 8.242, 5.921], [6.434, 5.488, 5.21], [1.792, 5.927, 4.121], [0.88, 6.665, 9.645], [10.285, 9.282, 9.234], [1.123, 4.113, 0.003], [3.05, 6.16, 1.424], [10.133, 4.713, 8.577], [2.186, 8.848, 0.476], [2.293, 4.978, 8.27], [3.583, 2.421, 0.83], [5.65, 1.463, 10.198], [9.444, 1.014, 5.079], [3.599, 1.818, 4.483], [4.094, 4.287, 3.685], [5.236, 10.489, 2.251], [4.146, 3.181, 8.797], [3.428, 8.847, 4.401], [1.129, 8.028, 5.446], [4.987, 7.651, 0.352], [1.294, 3.008, 4.887], [9.964, 7.006, 3.598], [7.436, 3.491, 10.065], [5.355, 5.125, 0.653], [1.774, 2.509, 7.595], [1.19, 9.28, 3.066], [7.637, 4.919, 2.469], [1.54, 1.484, 2.86], [3.799, 3.916, 6.304], [4.732, 6.719, 7.67], [9.528, 1.874, 8.152], [8.061, 9.503, 4.196], [3.379, 0.642, 9.39], [10.465, 0.699, 0.463], [10.279, 5.903, 5.986], [7.356, 3.723, 7.014], [4.592, 0.771, 6.988], [10.243, 4.193, 2.47], [5.332, 6.852, 2.847], [5.914, 2.883, 4.934], [9.429, 9.397, 6.591], [8.367, 2.395, 2.247], [8.135, 0.198, 9.946]], "Si": [[4.3, 3.24, 4.872], [0.967, 5.075, 9.301], [9.52, 10.019, 10.468], [8.565, 10.297, 5.564], [4.073, 10.303, 8.093], [7.021, 4.019, 5.46], [1.9, 1.588, 4.47], [5.911, 7.964, 7.575], [0.482, 6.641, 4.76], [1.848, 9.249, 4.587], [4.664, 6.429, 1.401], [4.129, 1.982, 9.952], [2.956, 3.567, 7.696], [8.761, 3.854, 2.94]]}}, "structure_relaxed_by_dft": {"cubic_cell_side_angstrom": 10.575, "positions_angstrom": {"La": [[7.083, 1.49, 8.189], [4.088, 6.568, 4.956], [3.114, 7.635, 9.33], [6.163, 3.197, 1.434], [6.32, 5.201, 8.828], [9.799, 0.306, 2.852], [6.399, 9.536, 0.418], [0.522, 7.563, 1.444], [2.031, 4.084, 2.38], [7.608, 7.105, 3.767], [5.348, 10.378, 4.81], [9.55, 7.384, 7.893], [10.158, 3.441, 6.442], [0.669, 0.197, 7.528], [2.962, 10.508, 1.654], [9.655, 2.805, 10.321]], "N": [[1.652, 0.164, 5.274], [9.051, 9.012, 1.2], [7.285, 7.215, 8.212], [5.319, 9.268, 8.562]], "O": [[8.45, 3.776, 4.583], [2.718, 9.411, 7.773], [7.185, 0.295, 6.248], [5.857, 8.259, 5.887], [6.472, 5.502, 5.191], [1.762, 5.924, 4.118], [0.877, 6.648, 9.643], [10.275, 9.287, 9.223], [1.128, 4.133, 0.03], [3.042, 6.157, 1.498], [10.162, 4.683, 8.572], [2.142, 8.833, 0.47], [2.311, 4.943, 8.282], [3.599, 2.401, 0.864], [5.677, 1.467, 10.225], [9.49, 1.008, 5.178], [3.63, 1.815, 4.461], [4.085, 4.325, 3.767], [5.256, 10.444, 2.28], [4.13, 3.127, 8.844], [3.437, 8.851, 4.34], [1.152, 8.032, 5.451], [4.898, 7.699, 0.368], [1.328, 3.005, 4.911], [9.952, 7.03, 3.625], [7.446, 3.517, 10.034], [5.346, 5.185, 0.628], [1.753, 2.469, 7.634], [1.171, 9.26, 3.059], [7.694, 4.967, 2.44], [1.559, 1.497, 2.86], [3.811, 3.847, 6.358], [4.705, 6.739, 7.616], [9.514, 1.879, 8.129], [8.056, 9.572, 4.191], [3.411, 0.585, 9.448], [10.454, 0.673, 0.479], [10.267, 5.926, 5.996], [7.398, 3.727, 6.98], [4.569, 0.791, 6.995], [10.279, 4.177, 2.507], [5.355, 6.882, 2.837], [5.922, 2.884, 4.942], [9.377, 9.343, 6.576], [8.37, 2.42, 2.238], [8.142, 0.222, 9.919]], "Si": [[4.308, 3.229, 4.908], [0.983, 5.065, 9.305], [9.501, 10.011, 10.465], [8.549, 10.316, 5.583], [4.056, 10.303, 8.08], [7.037, 4.022, 5.434], [1.929, 1.587, 4.465], [5.888, 7.964, 7.546], [0.476, 6.653, 4.774], [1.859, 9.24, 4.567], [4.64, 6.46, 1.41], [4.142, 1.937, 9.999], [2.951, 3.504, 7.736], [8.777, 3.87, 2.925]]}}, "run_times": ["a learned potential's quench at 7 K/ps in LAMMPS, 4 melts to a run, 4 runs (397 to 402 atoms): 3,404 to 3,783 s each on 4 vCPUs (AMD EPYC).", "a learned potential's quench of 6 small cells in LAMMPS (80 atoms): 194 s on 4 vCPUs (AMD EPYC).", "r²SCAN relaxation, 6 runs (77 to 80 atoms): 27 to 85 s each on 16 vCPUs (AMD EPYC, Intel Xeon).", "r²SCAN single point, 6 runs (77 to 80 atoms): 5 to 13 s each on 16 vCPUs (AMD EPYC, Intel Xeon).", "HSE06 single point, 6 runs (77 to 80 atoms): 13 to 40 s each on 16 vCPUs (AMD EPYC, Intel Xeon)."]}